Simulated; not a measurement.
{"series": "Ordered monolayers: O–H* + R–Si(OH)₃ → O–Si(OH)₂R* + H₂O; 4H-SiC(0001), with one OH on each top Si atom; 3.49 molecules per nm²", "what_changes": "the tail", "about": "These values are gathered from the members' own records, and the series may have further members that aren't given here. A pair of members is compared in the methods that have both. The methods disagree on it if two put it in opposite orders, each by more than any stated margin, and it's otherwise too close to tell if one is within that margin. Signs are counted likewise. A percentage is null where the mean size is within the margin. Agreement between methods doesn't show that they're right.", "quantities": [{"quantity": "the energy of the equation, per molecule, in eV", "members": [{"member": "R = ethyl", "rev-vdW-DF2": -0.63, "r²SCAN+rVV10": -0.66, "optB88-vdW": -0.78, "BEEF-vdW": -0.2}, {"member": "R = butyl", "rev-vdW-DF2": -0.64, "r²SCAN+rVV10": -0.69, "optB88-vdW": -0.85, "BEEF-vdW": -0.22}, {"member": "R = 1H,1H,2H,2H-perfluorohexyl", "rev-vdW-DF2": -0.93, "r²SCAN+rVV10": -1.05, "optB88-vdW": -1.3, "BEEF-vdW": -0.59}, {"member": "R = pentafluorophenyl", "note": "This layer is overcrowded: in rev-vdW-DF2 that of 3.05 per nm², at -0.64 eV a molecule, is lower even per area.", "rev-vdW-DF2": -0.26, "r²SCAN+rVV10": -0.47, "optB88-vdW": -0.58, "BEEF-vdW": 0.28}, {"member": "R = phenyl", "rev-vdW-DF2": -0.54, "r²SCAN+rVV10": -0.6, "optB88-vdW": -0.77, "BEEF-vdW": 0.0}, {"member": "R = benzyl", "rev-vdW-DF2": -0.75, "r²SCAN+rVV10": -0.78, "optB88-vdW": -0.99, "BEEF-vdW": -0.28}, {"member": "R = octyl", "rev-vdW-DF2": -0.92, "r²SCAN+rVV10": -0.93, "optB88-vdW": -1.25, "BEEF-vdW": -0.51}, {"member": "R = 1H,1H,2H,2H-perfluorodecyl", "rev-vdW-DF2": -1.06, "r²SCAN+rVV10": -1.28, "optB88-vdW": -1.62, "BEEF-vdW": -0.88}, {"member": "R = 11-aminoundecyl", "rev-vdW-DF2": -1.28, "r²SCAN+rVV10": -1.33, "optB88-vdW": -1.77, "BEEF-vdW": -0.69}, {"member": "R = 11-hydroxyundecyl", "rev-vdW-DF2": -1.26, "r²SCAN+rVV10": -1.33, "optB88-vdW": -1.75, "BEEF-vdW": -0.74}, {"member": "R = undec-10-enyl", "rev-vdW-DF2": -1.12, "r²SCAN+rVV10": -1.15, "optB88-vdW": -1.57, "BEEF-vdW": -0.71}, {"member": "R = undecyl", "rev-vdW-DF2": -1.23, "r²SCAN+rVV10": -1.25, "optB88-vdW": -1.69, "BEEF-vdW": -0.73}, {"member": "R = 12,12,12-trifluorododecyl", "rev-vdW-DF2": -1.36, "r²SCAN+rVV10": -1.39, "optB88-vdW": -1.89, "BEEF-vdW": -0.79}, {"member": "R = biphenyl-4-yl", "rev-vdW-DF2": -0.9, "r²SCAN+rVV10": -0.99, "optB88-vdW": -1.27, "BEEF-vdW": -0.27}, {"member": "R = dodecyl", "rev-vdW-DF2": -1.27, "r²SCAN+rVV10": -1.32, "optB88-vdW": -1.76, "BEEF-vdW": -0.76}, {"member": "R = octadecyl", "rev-vdW-DF2": -1.81, "r²SCAN+rVV10": -1.9, "optB88-vdW": -2.54, "BEEF-vdW": -1.05}], "agreement": {"margin": 0.1, "r²SCAN+rVV10 against rev-vdW-DF2": {"on_each_member's_sign": {"agree": 16, "disagree": 0}, "on_each_pair's_order": {"agree": 97, "disagree": 0, "too_close_to_tell": 23}, "mean_difference": -0.0725, "mean_absolute_difference_as_percent_of_the_mean_size": 7.3, "mean_absolute_difference_in_changes_between_members_as_percent_of_their_mean_size": 14.8}, "optB88-vdW against rev-vdW-DF2": {"on_each_member's_sign": {"agree": 16, "disagree": 0}, "on_each_pair's_order": {"agree": 103, "disagree": 0, "too_close_to_tell": 17}, "mean_difference": -0.401, "mean_absolute_difference_as_percent_of_the_mean_size": 40.2, "mean_absolute_difference_in_changes_between_members_as_percent_of_their_mean_size": 40.1}, "BEEF-vdW against rev-vdW-DF2": {"on_each_member's_sign": {"agree": 14, "disagree": 1, "too_close_to_tell": 1}, "on_each_pair's_order": {"agree": 87, "disagree": 4, "too_close_to_tell": 29}, "mean_difference": 0.489, "mean_absolute_difference_as_percent_of_the_mean_size": 49.0, "mean_absolute_difference_in_changes_between_members_as_percent_of_their_mean_size": 33.1}}}, {"quantity": "the change of work function, in eV"}]}